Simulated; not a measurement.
{"film": "amorphous Ga–Zn oxide (Ga:Zn = 1:2)", "defect": "one H in an oxygen vacancy", "series": "Single H atoms in oxygen vacancies in amorphous Ga–Zn oxide (Ga:Zn = 1:2), from site to site", "method": "Plane-wave PAW DFT in our DFT code, at the one k-point (¼, ¼, ¼) and at the film's own fixed lattice. r²SCAN found the structures, with the middle of a smooth cutoff at 330 eV in the searches and then at 540 eV. HSE06, DD-PBE0 and HISS are single points at those structures, at 510 eV. DD-PBE0 has 1/ε∞ = 0.302 of exact exchange, by the film's calculated ε∞, and HISS is a double range-separated hybrid. An even number of electrons was relaxed without spin, and then tested for a lower magnetic state in r²SCAN, but in the hybrids only at saddles with a narrow gap. \"HSE06, relaxed\" is no single point, but has each structure converged again in HSE06. At each charge DFT relaxed starting structures about the site, and for a full shell that stayed there a learned potential proposed more. The lowest form at the site was taken, which needn't be the lowest in the cell. Where hops were searched, it then settled, step by step, into any lower minimum that it reaches with its electrons kept, either over less than 0.2 eV or, if that minimum is no hop away, by a way no higher than its lowest hop. Values are for the settled form unless they say otherwise. Only forms with the H on metal were searched, and a hydroxyl beside trapped electrons may lie lower. Further electrons count as the defect's if a metal within 4.2 Å of the H has a good share of them, so their trap may be a new bond beside it. Some starts at −1 moved metals or an O by 1 to 3 Å to make room for one, and how fast such a form arises is unknown. The learned potential followed up only the first round of those starts, and only where that gave a new or lower form. A hop moves an O or H by over 1.5 Å to another site, or changes what an H is bonded to. It keeps any trapped electrons at every minimum and saddle on its way, and in r²SCAN has a barrier back of at least 0.15 eV. Its barrier is r²SCAN's highest saddle over the start, with no zero-point energy or correction for images. Where it has several, those within 0.1 eV of that one were tested too, and some lower ones, as where its prefactor is large. Its rate adds the waiting time over any of them that lengthens the wait by a quarter or more in some method. An untested one may still be the slowest. A rate is along that one way, and counts no time in any minimum but the start. A hop's end may fall further. A single hop may be undone, so these aren't the activation energies of diffusion. Climbing-image nudged elastic bands (NEBs) ran towards the likeliest neighbouring minima. A saddle was sought at each hump, and any that converged was relaxed down both sides, until saddles, or NEBs with no hump, joined the two ends, or a few rounds had run. The lowest hops found are given, with each sort of end in turn. Rates are from harmonic transition-state theory with quantum modes and no thermal expansion, times Skodje and Truhlar's tunnelling factor for a parabolic barrier. A prefactor is one saddle's rate divided by exp(−barrier/kT), so it includes the zero-point energy, which the barrier leaves out. Every method's rate has r²SCAN's prefactor, in which any other mode within 15 cm⁻¹ of zero counts as 15. The modes are the whole cell's, at the lower cutoff. Structures and charges are r²SCAN's. In, Ga and Zn count as bonded to O within 2.65, 2.35 and 2.5 Å, and to H within 2.45, 2.2 and 2.25. A bond to O is broken or made if it passes that by 0.15 Å on both sides. Coordinates are in Å from the O, the vacant site, the H or the middle of two H.", "film's_making": "The film is modelled by 7 cubic, periodic and stoichiometric cells of 156 atoms, with no surface and no hydrogen of their own. A learned potential cooled each from a melt, at 30 K/ps from 1,900 to 700 K, at no pressure. Most compositions were cooled more slowly, but those like this one then tend to crystallise. 1 more of this film's cells was dropped for beginning to crystallise. r²SCAN relaxed the cells to zero pressure, though a cube keeps a shear stress of about 1 GPa, and aged them: it put a vacancy (neutral, and +2) or a proton at each O, or a hydride beside each metal atom, relaxed, undid that and relaxed again, and kept any form that was over 0.04 eV lower with no O–O or metal–metal bond. A wider search can still find lower ones. A sputtered or ALD film isn't made so, and its structure may differ.", "known_errors": "At 34 sites r²SCAN's search was repeated with twice the effort and another seed. Of their 50 lowest barriers, 37 stayed within 0.05 eV. The rest moved by a median of 24%, and three several-fold, mostly as the defect began in another form. At the full cutoff and with opposite finite differences, 12 hops' r²SCAN prefactors moved by 0.08 of a decade (root mean square; 20%), but the harmonic approximation itself wasn't tested. Converged again in cells eight times as large, in r²SCAN at the lower cutoff, 61 barriers moved by 0.10 eV (root mean square; 12% of their mean), and most where the defect rearranges the film widely. Nine more had saddles whose filled level lay over r²SCAN's conduction edge or within 0.3 eV of it, and at least four of those ionised. Even with their electrons kept at the defect, the nine fell by 25% on average (17% in HSE06 at those structures), and two by over 75%. At the same structures, 31 r²SCAN barriers differed in VASP by 0.05 eV (root mean square; 6%). Against the RPA at the same structures, 36 barriers of defects with H were on average 12% lower in r²SCAN, and 7 to 8% in HSE06 and DD-PBE0, while HISS's scattered by 12%. For 24 of bare vacancies, the root mean square difference was 5% in HSE06 and DD-PBE0, 10% in r²SCAN and 14% in HISS.", "lab_check": "We found no measured barrier or rate that is known to be this defect's, so these values are unchecked. Models of films' anneals and transistors' drift that were built on like calculations have missed their tests against measurements.", "cell": {"atoms": "Ga24 Zn48 O84", "side_Å": 12.62, "film's_density_g/cm³": 5.14}, "site": "cell 7, site 122 (Ga3), an O that was chosen at random, apart from its cell's others, but its defect then led to a lower form of the cell, in which it needn't be a typical one", "charges": [{"charge": "+1", "start": {"vacant_O_site_in_the_perfect_film": {"its_metals_(and_how_many_O_each_has)": "Ga at 1.83 Å (4 O), Ga at 1.87 Å (4 O), Ga at 1.99 Å (5 O)", "Bader_charge_e": -1.32, "electron's_potential_energy_over_the_mean_at_O_eV": -0.06}, "hydrogen_is": "H on metal", "hydrogen": [{"nearest_O_Å": 2.72, "its_metals": "Ga at 1.62 Å (3 O), Zn at 1.73 Å (3 O)", "Bader_charge_e": -0.43}]}, "search": "36 relaxations at neighbouring places, 23 NEBs and 29 saddles", "hops": [{"hop": "the O about the H rearrange", "saddles_on_the_way": 2, "at_the_highest": "a rearrangement on the way", "H_moves_Å": [0.59], "film's_change": {"furthest_move": "Zn by 2.37 Å", "move_over_0.5_Å": "4 Zn, 8 O and 3 Ga", "bonds_broken": "2 Ga–O and 1 Zn–O", "bonds_made": "2 Ga–O and 6 Zn–O"}, "saddle": {"its_unstable_mode_moves_most": "O", "hydrogen": [{"nearest_O_Å": 2.702, "its_metals": "Ga at 1.54 Å (3 O)", "Bader_charge_e": -0.35}], "moving_O's_metals": "Ga at 1.80 Å (4 O), Zn at 1.90 Å (4 O)", "atoms_within_3.5_Å_of_the_moving_O_xyz": "O 0.00 0.00 0.00; Ga 1.24 -1.06 -0.78; Zn -0.88 1.29 -1.08; O -0.76 2.44 0.63; Ga 0.59 1.92 1.78; Zn -2.46 -1.25 -0.08; O -2.15 -0.07 -1.90; O 0.25 -2.40 -1.57; O 2.40 -1.51 0.56; Zn 1.56 -1.01 2.22; O 2.32 0.06 -1.84; O 0.55 0.51 2.93; Zn 2.43 1.61 -0.84; O 2.25 2.16 0.95; Zn -1.21 -1.67 -2.59", "imaginary_wavenumber_cm⁻¹": 111}, "end": {"hydrogen_is": "H on metal", "hydrogen": [{"nearest_O_Å": 2.785, "its_metals": "Ga at 1.53 Å (3 O)", "Bader_charge_e": -0.33}]}, "end_over_the_start_eV": {"r²SCAN": -0.77, "HSE06": -0.71, "DD-PBE0": -0.66, "HISS": -0.48, "HSE06, relaxed": -0.71}, "barrier_eV": {"r²SCAN": 0.31, "HSE06": 0.36, "DD-PBE0": 0.4, "HISS": 0.47, "HSE06, relaxed": 0.37}, "barrier's_range_across_methods": {"eV": 0.16, "percent_of_their_mean": 42}, "zero-point_change_eV": -0.06, "other_saddles_that_slow_it": [{"over_r²SCAN's_highest_eV": {"r²SCAN": -0.05, "HSE06": -0.06, "DD-PBE0": -0.07, "HISS": -0.09}, "imaginary_wavenumber_cm⁻¹": 96, "zero-point_change_eV": -0.05, "prefactor_THz": {"100 °C": 11.0, "250 °C": 8.4, "400 °C": 7.6}}], "rates": {"100 °C": {"prefactor_THz": 12.0, "log10_of_the_rate_per_second": {"r²SCAN": 8.8, "HSE06": 8.1, "DD-PBE0": 7.6, "HISS": 6.7, "HSE06, relaxed": 8.0}, "range_in_decades": 2.1, "H's_rate_over_D's": 1.1}, "250 °C": {"prefactor_THz": 9.3, "log10_of_the_rate_per_second": {"r²SCAN": 9.8, "HSE06": 9.4, "DD-PBE0": 9.0, "HISS": 8.4, "HSE06, relaxed": 9.3}, "range_in_decades": 1.5, "H's_rate_over_D's": 1.0}, "400 °C": {"prefactor_THz": 8.4, "log10_of_the_rate_per_second": {"r²SCAN": 10.4, "HSE06": 10.1, "DD-PBE0": 9.8, "HISS": 9.3, "HSE06, relaxed": 10.0}, "range_in_decades": 1.1, "H's_rate_over_D's": 1.0}}, "notes": ["Its rates, and H's over D's (in r²SCAN), count the other saddle given too, while the barrier and the prefactor beside them are those of r²SCAN's highest alone. A height over it is from single points at both saddles, as the search left them, with spin tested only at a narrow gap. Relaxed HSE06 takes HSE06's."]}, {"hop": "from H on metal to a hydroxyl", "saddles_on_the_way": 1, "H_moves_Å": [2.2], "film's_change": {"furthest_move": "Zn by 0.54 Å", "move_over_0.5_Å": "1 Zn and 1 O", "bonds_made": "1 Zn–O"}, "saddle": {"its_unstable_mode_moves_most": "H", "hydrogen": [{"nearest_O_Å": 1.431, "next_O_Å": 2.67, "between_those_O_Å": 3.49, "nearest_O's_metals": "Ga at 1.83 Å (4 O), Zn at 2.05 Å (4 O), Zn at 2.28 Å (4 O)", "its_metals": "Ga at 1.84 Å (3 O)", "Bader_charge_e": 0.07}], "atoms_within_3.5_Å_of_the_moving_H_xyz": "H 0.00 0.00 0.00; O 0.09 -0.86 1.14; Ga -0.52 0.15 -1.76; Zn -0.41 2.27 -0.38; Ga -0.87 0.32 2.15; O 0.62 -1.24 -2.28; O -1.03 2.09 1.50; O -2.46 -0.19 -1.61; Zn -0.01 -2.90 1.03; Zn 1.62 -0.46 2.77; O 3.02 -0.30 1.54", "imaginary_wavenumber_cm⁻¹": 1245}, "end": {"hydrogen_is": "a hydroxyl", "hydrogen": [{"nearest_O_Å": 0.972, "next_O_Å": 2.57, "between_those_O_Å": 3.43, "nearest_O's_metals": "Ga at 1.87 Å (4 O), Zn at 2.12 Å (4 O), Zn at 2.41 Å (4 O)", "Bader_charge_e": 0.58}], "trapped_electrons": {"of_the_highest_filled_level": "Ga with 3 O has 23% (and gains 0.79 e), Zn with 3 O has 19% (and gains 0.40 e)", "closest_of_those_metals": "Ga–Zn at 2.38 Å, against 4.08 in the perfect film"}}, "end_over_the_start_eV": {"r²SCAN": 0.37, "HSE06": 0.33, "DD-PBE0": 0.37, "HISS": 0.48, "HSE06, relaxed": 0.33}, "barrier_eV": {"r²SCAN": 1.3, "HSE06": 1.35, "DD-PBE0": 1.44, "HISS": 1.64, "HSE06, relaxed": 1.35}, "barrier's_range_across_methods": {"eV": 0.34, "percent_of_their_mean": 24}, "zero-point_change_eV": -0.11, "rates": {"100 °C": {"prefactor_THz": 1800.0, "log10_of_the_rate_per_second": {"r²SCAN": -2.3, "HSE06": -3.0, "DD-PBE0": -4.2, "HISS": -6.9, "HSE06, relaxed": -3.0}, "range_in_decades": 4.6, "H's_rate_over_D's": 4.5}, "250 °C": {"prefactor_THz": 470.0, "log10_of_the_rate_per_second": {"r²SCAN": 2.1, "HSE06": 1.6, "DD-PBE0": 0.8, "HISS": -1.1, "HSE06, relaxed": 1.7}, "range_in_decades": 3.3, "H's_rate_over_D's": 2.4}, "400 °C": {"prefactor_THz": 280.0, "log10_of_the_rate_per_second": {"r²SCAN": 4.7, "HSE06": 4.3, "DD-PBE0": 3.7, "HISS": 2.1, "HSE06, relaxed": 4.3}, "range_in_decades": 2.5, "H's_rate_over_D's": 1.9}}}, {"hop": "from H on metal to a hydroxyl", "saddles_on_the_way": 2, "H_moves_Å": [1.93], "film's_change": {"furthest_move": "Zn by 1.76 Å", "move_over_0.5_Å": "1 Zn, 2 Ga and 2 O", "bonds_broken": "3 Ga–O and 1 Zn–O", "bonds_made": "1 Ga–O and 2 Zn–O"}, "saddle": {"its_unstable_mode_moves_most": "H", "hydrogen": [{"nearest_O_Å": 1.302, "next_O_Å": 2.92, "between_those_O_Å": 3.05, "nearest_O's_metals": "Ga at 1.84 Å (4 O), Zn at 2.13 Å (4 O), Zn at 2.24 Å (4 O)", "its_metals": "Ga at 1.82 Å (2 O)", "Bader_charge_e": 0.2}], "atoms_within_3.5_Å_of_the_moving_H_xyz": "H 0.00 0.00 0.00; O 0.04 1.30 0.01; Ga -0.30 -1.69 -0.62; Zn -1.66 1.09 1.27; Ga 0.40 1.62 -1.77; O -2.88 0.43 0.01; O -0.83 -1.49 -2.42; O 1.47 0.24 2.56; O -1.48 -0.43 2.54; Zn 1.98 1.80 1.61; O 1.93 0.80 -2.40; O 3.18 -1.11 -0.11; Zn 2.67 -1.08 1.76; Ga 3.25 0.36 -1.16; Zn -0.36 3.38 0.74", "imaginary_wavenumber_cm⁻¹": 1181}, "end": {"hydrogen_is": "a hydroxyl", "hydrogen": [{"nearest_O_Å": 0.988, "next_O_Å": 2.67, "between_those_O_Å": 3.17, "nearest_O's_metals": "Ga at 1.85 Å (4 O), Zn at 2.09 Å (4 O)", "Bader_charge_e": 0.58}], "trapped_electrons": {"of_the_highest_filled_level": "Ga with 2 O has 38% (and gains 1.08 e)"}}, "end_over_the_start_eV": {"r²SCAN": 1.08, "HSE06": 1.16, "DD-PBE0": 1.25, "HISS": 1.42, "HSE06, relaxed": 1.16}, "barrier_eV": {"r²SCAN": 1.42, "HSE06": 1.56, "DD-PBE0": 1.67, "HISS": 1.87, "HSE06, relaxed": 1.56}, "barrier's_range_across_methods": {"eV": 0.45, "percent_of_their_mean": 28}, "zero-point_change_eV": -0.15, "rates": {"100 °C": {"prefactor_THz": 7100.0, "log10_of_the_rate_per_second": {"r²SCAN": -3.3, "HSE06": -5.2, "DD-PBE0": -6.6, "HISS": -9.4, "HSE06, relaxed": -5.2}, "range_in_decades": 6.1, "H's_rate_over_D's": 3.6}, "250 °C": {"prefactor_THz": 1900.0, "log10_of_the_rate_per_second": {"r²SCAN": 1.7, "HSE06": 0.3, "DD-PBE0": -0.8, "HISS": -2.7, "HSE06, relaxed": 0.3}, "range_in_decades": 4.3, "H's_rate_over_D's": 2.3}, "400 °C": {"prefactor_THz": 1100.0, "log10_of_the_rate_per_second": {"r²SCAN": 4.4, "HSE06": 3.4, "DD-PBE0": 2.6, "HISS": 1.1, "HSE06, relaxed": 3.4}, "range_in_decades": 3.4, "H's_rate_over_D's": 1.9}}, "notes": ["Its prefactor is unusually large, as the modes are much softer at the saddle. The harmonic rate may be too high, or another of its saddles may limit it."]}]}], "note_on_the_runs": "A run of rough relaxations has up to four, with the time of all and the steps of the longest.", "run_times": ["rough r²SCAN relaxations of a search, in our DFT code, 18 runs (156 atoms): 463 to 933 s each on 4 vCPUs (AMD EPYC, Intel Xeon).", "rough r²SCAN bands, with their saddles and descents, in our DFT code, 39 runs (156 atoms): 214 to 9,265 s each on 4 vCPUs (AMD EPYC, Intel Xeon).", "rough r²SCAN bands, with their saddles and descents, in our DFT code, 8 runs (156 atoms): 228 to 2,009 s each on 8 vCPUs (AMD EPYC, Intel Xeon).", "rough r²SCAN relaxations of a search, in our DFT code, 9 runs (156 atoms): 20 to 40 s each on one H100.", "rough r²SCAN bands, with their saddles and descents, in our DFT code, 23 runs (156 atoms): 19 to 102 s each on one H100.", "r²SCAN saddle search and single point, in our DFT code, 3 runs (156 atoms): 13 to 19 s each on one H100.", "single points in HSE06, DD-PBE0, HISS, with the search for lower states, in our DFT code, 6 runs (156 atoms): 35 to 44 s each on one H100.", "HSE06 saddle search and single point, in our DFT code, 3 runs (156 atoms): 23 to 41 s each on one H100.", "r²SCAN relaxation and single point, in our DFT code, 3 runs (156 atoms): 12 to 16 s each on one H100.", "HSE06 relaxation and single point, in our DFT code, 3 runs (156 atoms): 20 to 43 s each on one H100.", "the whole cell's rough r²SCAN force constants, by finite differences, in our DFT code, 5 runs (156 atoms): 139 to 171 s each on one H100.", "single points in r²SCAN, HSE06, DD-PBE0, HISS, with the search for lower states, in our DFT code, 2 runs (156 atoms): 41 to 54 s each on one H100."]}